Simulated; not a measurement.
{"material": "amorphous As₉Si₇Se₈₄", "family": "chalcogenide glasses", "design": {"Ge": 0, "As": 9, "Sb": 0, "Si": 7, "Ga": 0, "chalcogens": {"Se": 100}}, "nominal_atomic_percent": {"As": 9, "Si": 7, "Se": 84.0}, "method": "One small cell of this glass, which a learned potential quenched from the melt. r²SCAN-D3 in the DFT code relaxed the atoms without spin, in a cell whose volume the potential had set, and HSE06 was run on the result. A gap lies between a cell's highest filled and lowest empty levels at Γ. The gap without tail states leaves about four orbitals per hundred atoms out of each band. The formation energy is from the elements' crystals, with no correction. The quench is many orders of magnitude faster than any real melt's, and the glass has no hydrogen or pores, so a deposited film may be denser or lighter. This composition may crystallise or unmix when it is really melted. In tests r²SCAN-D3 lowered the potential's resting cells by 20 to 75 meV/atom, so the potential's structures are approximate.", "check_against_measurements": "None of these values has been checked against measurements.", "atoms_in_the_cell": {"As": 6, "Se": 66, "Si": 6}, "shows_crystalline_order": false, "formation_energy_ev_per_atom": -0.037, "r2scan_gap_ev": 1.116, "r2scan_gap_without_tail_states_ev": 1.662, "hse06_gap_ev": 1.728, "hse06_gap_without_tail_states_ev": 2.294, "relaxation": {"converged": true, "steps": 64, "energy_change_ev": -4.494, "largest_force_left_ev_per_angstrom": 0.046}, "structure_from_the_learned_potential": {"cubic_cell_side_angstrom": 13.539, "positions_angstrom": {"As": [[3.549, 4.157, 8.853], [9.11, 6.921, 1.928], [11.316, 0.726, 12.719], [9.917, 4.344, 4.355], [0.893, 2.364, 7.322], [2.563, 0.822, 13.513]], "Se": [[4.505, 12.952, 13.153], [13.276, 3.313, 5.34], [2.955, 0.551, 4.812], [12.44, 9.49, 8.095], [10.972, 4.329, 9.776], [2.456, 5.927, 5.944], [8.449, 12.515, 11.514], [8.963, 0.666, 6.003], [1.509, 11.806, 2.205], [2.104, 7.176, 0.189], [5.77, 5.728, 12.479], [10.985, 6.232, 3.282], [0.369, 3.983, 13.125], [7.289, 3.291, 1.2], [5.48, 11.225, 3.413], [6.569, 5.827, 3.997], [8.637, 8.969, 4.83], [7.265, 4.339, 9.202], [3.027, 11.629, 9.994], [1.876, 2.832, 2.785], [11.339, 4.225, 6.308], [9.875, 0.07, 9.976], [5.996, 0.387, 9.782], [4.974, 10.32, 10.028], [6.191, 3.41, 12.687], [10.386, 8.958, 13.086], [9.583, 3.263, 0.559], [7.366, 8.01, 10.19], [8.913, 4.068, 10.904], [8.714, 7.604, 8.289], [0.558, 4.58, 1.841], [3.898, 4.149, 6.433], [4.129, 6.479, 9.193], [5.699, 9.062, 2.515], [1.538, 8.162, 3.258], [3.243, 6.637, 3.846], [12.509, 1.507, 8.529], [7.234, 0.611, 4.401], [9.638, 12.701, 13.521], [4.974, 1.296, 7.825], [12.947, 10.764, 2.015], [8.126, 5.266, 5.692], [9.563, 11.971, 6.393], [12.385, 1.092, 1.327], [12.989, 12.714, 8.346], [3.626, 2.625, 1.2], [10.027, 6.621, 13.226], [7.597, 12.22, 3.123], [0.655, 8.907, 5.321], [11.661, 11.475, 3.869], [3.97, 13.013, 6.686], [10.438, 1.909, 2.303], [11.587, 6.571, 10.305], [4.795, 8.906, 11.924], [2.661, 1.638, 11.206], [1.584, 5.656, 11.986], [1.113, 4.315, 8.74], [2.081, 10.761, 5.867], [5.513, 8.511, 6.368], [7.778, 11.196, 7.772], [12.769, 7.156, 8.34], [12.917, 12.587, 12.032], [9.738, 9.255, 1.811], [11.147, 9.969, 10.045], [12.882, 13.273, 4.781], [2.513, 9.146, 12.519]], "Si": [[6.127, 6.051, 10.214], [6.592, 8.088, 4.393], [4.084, 13.418, 10.958], [1.429, 12.42, 4.412], [7.66, 9.076, 6.883], [11.697, 12.186, 10.151]]}}, "structure_relaxed_by_dft": {"cubic_cell_side_angstrom": 13.539, "positions_angstrom": {"As": [[4.027, 4.307, 8.612], [10.403, 6.666, 1.406], [10.469, 0.376, 13.095], [10.403, 4.835, 4.316], [1.057, 2.872, 7.454], [2.267, 0.324, 0.3]], "Se": [[4.161, 12.438, 13.375], [13.133, 3.388, 5.623], [2.301, 0.175, 5.497], [12.258, 10.201, 7.563], [11.826, 5.481, 9.832], [3.324, 4.244, 4.621], [8.244, 11.871, 11.225], [7.743, 1.316, 6.171], [2.096, 11.241, 2.598], [2.622, 5.955, 0.056], [6.192, 5.412, 12.147], [11.333, 6.924, 3.627], [12.854, 4.213, 0.032], [7.037, 2.556, 0.701], [5.302, 11.383, 3.791], [7.385, 6.364, 3.16], [8.875, 9.513, 4.83], [8.114, 4.544, 9.024], [2.15, 11.482, 10.255], [1.091, 2.087, 2.753], [11.358, 4.715, 6.521], [9.035, 0.309, 10.216], [5.458, 13.369, 10.055], [3.534, 9.587, 9.932], [7.118, 3.18, 12.04], [11.039, 9.688, 13.421], [9.116, 3.282, 1.704], [7.855, 8.14, 10.199], [9.878, 4.574, 10.681], [8.913, 8.081, 8.081], [0.166, 4.194, 2.179], [4.787, 3.706, 6.32], [4.915, 6.527, 8.808], [5.843, 9.588, 2.398], [1.714, 7.41, 3.558], [3.811, 6.397, 3.707], [13.032, 2.454, 9.222], [6.337, 1.3, 4.065], [8.995, 12.007, 13.5], [4.432, 0.961, 8.284], [13.506, 11.053, 1.444], [8.211, 5.44, 5.173], [8.645, 12.818, 6.317], [11.591, 0.322, 1.655], [12.118, 0.555, 8.113], [3.216, 1.979, 1.776], [12.209, 7.545, 0.117], [6.997, 12.967, 3.003], [1.117, 8.197, 5.657], [12.207, 10.376, 3.249], [4.269, 12.847, 6.561], [9.77, 1.329, 2.799], [12.162, 7.784, 10.527], [4.272, 8.953, 12.061], [2.307, 1.291, 11.572], [1.234, 4.8, 12.18], [1.772, 5.036, 8.278], [2.366, 10.16, 6.155], [5.758, 8.321, 5.943], [7.109, 11.449, 7.644], [0.007, 8.738, 8.977], [12.318, 13.035, 11.832], [9.177, 8.735, 1.026], [10.603, 10.895, 9.042], [12.726, 12.147, 4.729], [2.418, 8.298, 13.336]], "Si": [[6.792, 6.106, 10.049], [7.001, 8.468, 4.05], [3.558, 12.982, 11.242], [1.44, 11.728, 4.751], [7.614, 9.398, 6.73], [11.16, 12.98, 9.847]]}}, "run_times": ["a learned potential's quench at 0.5 K/ps in LAMMPS, 4 melts to a run, 4 runs (400 atoms): 3,691 to 4,980 s each on 4 vCPUs (AMD EPYC, Intel Xeon).", "a learned potential's quench of 6 small cells in LAMMPS (81 atoms): 242 s on 4 vCPUs (AMD EPYC).", "r²SCAN-D3 relaxation, 6 runs (78 to 83 atoms): 701 to 1,202 s each on 16 vCPUs (Intel Xeon).", "r²SCAN-D3 single point, 6 runs (78 to 83 atoms): 10 to 21 s each on 16 vCPUs (AMD EPYC, Intel Xeon).", "HSE06 single point, 6 runs (78 to 83 atoms): 28 to 62 s each on 16 vCPUs (AMD EPYC, Intel Xeon)."]}